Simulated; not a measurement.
{"material": "amorphous Si₈₀Y₂₀ oxide", "family": "silicate, aluminate and oxynitride glasses", "design": {"Al": 0, "Mg": 0, "Sr": 0, "La": 0, "Y": 20, "Sc": 0, "Ta": 0, "Ti": 0, "nitrogen": 0}, "nominal_atomic_percent": {"Si": 27.59, "Y": 6.9, "O": 65.52}, "method": "One small cell of this glass, which a learned potential quenched from the melt. r²SCAN in the DFT code relaxed the atoms without spin, in a cell whose volume the potential had set, and HSE06 was run on the result. A gap lies between a cell's highest filled and lowest empty levels at Γ, so tail and defect states count. The formation energy is from the elements' crystals and O₂ and N₂ molecules, with no correction. The quench is many orders of magnitude faster than any real melt's, and the glass has no hydrogen or pores, so a deposited film may be denser or lighter. This composition may crystallise or unmix when it is really melted.", "check_against_measurements": "None of these values has been checked against measurements.", "atoms_in_the_cell": {"O": 52, "Si": 23, "Y": 4}, "shows_crystalline_order": false, "formation_energy_ev_per_atom": -3.041, "r2scan_gap_ev": 4.992, "hse06_gap_ev": 6.085, "relaxation": {"converged": true, "steps": 10, "energy_change_ev": -0.12, "largest_force_left_ev_per_angstrom": 0.041}, "structure_from_the_learned_potential": {"cubic_cell_side_angstrom": 10.498, "positions_angstrom": {"O": [[1.706, 5.9, 0.706], [0.211, 6.605, 5.351], [6.717, 2.639, 3.564], [0.447, 9.7, 0.681], [5.468, 3.724, 9.521], [10.228, 4.411, 0.536], [0.753, 0.878, 3.885], [4.584, 0.744, 0.314], [0.62, 10.469, 8.642], [1.127, 9.971, 6.12], [5.117, 6.732, 7.924], [9.579, 1.09, 5.942], [9.87, 4.583, 7.877], [6.435, 9.81, 9.833], [3.363, 6.693, 2.597], [3.143, 9.94, 7.809], [10.168, 1.728, 0.02], [7.103, 9.263, 4.025], [2.969, 4.091, 8.866], [4.606, 8.444, 4.054], [6.778, 3.968, 1.296], [8.896, 2.725, 2.107], [7.969, 2.804, 7.035], [8.011, 0.134, 7.891], [0.972, 2.795, 2.132], [6.952, 1.243, 1.241], [8.743, 4.787, 4.742], [7.399, 7.976, 8.113], [5.714, 9.491, 1.866], [8.606, 7.153, 3.847], [8.765, 9.031, 2.008], [4.187, 5.514, 0.346], [6.983, 0.93, 5.657], [8.903, 9.079, 9.859], [5.127, 5.84, 4.455], [5.13, 0.52, 3.977], [2.909, 1.12, 2.389], [2.827, 7.0, 5.181], [7.32, 5.303, 7.402], [0.047, 5.671, 2.897], [3.264, 7.932, 0.135], [1.693, 7.094, 7.646], [6.881, 5.978, 9.868], [5.232, 2.859, 5.572], [9.972, 7.103, 0.688], [2.137, 1.063, 10.375], [1.975, 1.747, 7.227], [8.025, 3.68, 9.479], [9.676, 9.427, 4.467], [2.453, 2.888, 4.359], [1.845, 4.902, 6.536], [3.565, 3.08, 0.778]], "Si": [[6.777, 4.379, 10.222], [8.173, 1.207, 6.689], [0.062, 0.106, 5.102], [0.676, 0.471, 10.163], [3.992, 4.082, 10.093], [3.188, 6.608, 1.011], [7.684, 9.391, 8.879], [4.024, 6.932, 4.074], [9.659, 8.708, 0.715], [10.193, 2.874, 1.181], [5.966, 0.058, 0.691], [0.193, 5.791, 1.315], [5.943, 1.688, 4.709], [1.637, 6.442, 6.112], [3.295, 1.491, 0.878], [8.544, 8.73, 3.588], [1.796, 1.954, 3.269], [6.643, 6.549, 8.336], [1.77, 0.186, 7.462], [7.308, 2.609, 2.026], [9.67, 5.987, 4.263], [8.384, 4.083, 7.949], [5.614, 9.533, 3.482]], "Y": [[6.686, 4.625, 5.185], [3.102, 3.205, 6.327], [1.135, 5.171, 8.738], [3.529, 8.054, 8.529]]}}, "structure_relaxed_by_dft": {"cubic_cell_side_angstrom": 10.498, "positions_angstrom": {"O": [[1.737, 5.861, 0.726], [0.185, 6.616, 5.372], [6.74, 2.68, 3.584], [0.429, 9.769, 0.64], [5.467, 3.72, 9.549], [10.209, 4.444, 0.573], [0.757, 0.935, 3.922], [4.535, 0.634, 0.26], [0.571, 0.046, 8.586], [1.131, 9.924, 6.102], [5.073, 6.659, 7.908], [9.62, 1.079, 6.0], [9.847, 4.594, 7.882], [6.516, 9.804, 9.903], [3.383, 6.744, 2.602], [3.111, 9.953, 7.824], [10.163, 1.785, 10.487], [7.089, 9.218, 4.018], [2.953, 4.055, 8.929], [4.559, 8.508, 4.116], [6.802, 4.001, 1.323], [8.898, 2.679, 2.111], [7.986, 2.766, 7.095], [8.006, 0.096, 7.897], [0.992, 2.793, 2.113], [6.851, 1.271, 1.288], [8.719, 4.827, 4.718], [7.304, 7.974, 8.113], [5.67, 9.469, 1.89], [8.666, 7.176, 3.744], [8.744, 9.113, 1.961], [4.212, 5.471, 0.408], [7.042, 0.922, 5.627], [8.95, 8.966, 9.798], [5.145, 5.921, 4.472], [5.164, 0.555, 3.97], [2.858, 1.032, 2.346], [2.808, 6.975, 5.188], [7.297, 5.271, 7.415], [0.113, 5.636, 2.942], [3.262, 7.887, 0.095], [1.675, 7.078, 7.643], [6.853, 5.987, 9.875], [5.281, 2.867, 5.604], [10.045, 7.146, 0.795], [2.124, 1.126, 10.295], [1.962, 1.738, 7.108], [8.012, 3.697, 9.509], [9.662, 9.471, 4.428], [2.579, 2.866, 4.274], [1.816, 4.885, 6.536], [3.63, 3.007, 0.819]], "Si": [[6.761, 4.395, 10.247], [8.197, 1.19, 6.712], [0.071, 0.112, 5.108], [0.66, 0.529, 10.113], [3.992, 4.051, 10.144], [3.212, 6.596, 1.011], [7.695, 9.352, 8.887], [4.005, 6.982, 4.088], [9.681, 8.734, 0.704], [10.195, 2.891, 1.183], [5.937, 0.043, 0.717], [0.241, 5.795, 1.363], [5.983, 1.713, 4.722], [1.61, 6.429, 6.116], [3.28, 1.433, 0.848], [8.549, 8.762, 3.537], [1.825, 1.941, 3.246], [6.587, 6.519, 8.338], [1.752, 0.192, 7.421], [7.302, 2.625, 2.041], [9.678, 6.006, 4.252], [8.381, 4.068, 7.974], [5.598, 9.547, 3.504]], "Y": [[6.662, 4.663, 5.17], [3.114, 3.201, 6.278], [1.141, 5.154, 8.731], [3.505, 8.048, 8.486]]}}, "run_times": ["a learned potential's quench at 7 K/ps in LAMMPS, 4 melts to a run, 4 runs (400 to 403 atoms): 2,916 to 3,119 s each on 4 vCPUs (Intel Xeon).", "a learned potential's quench of 6 small cells in LAMMPS (81 atoms): 240 s on 4 vCPUs (AMD EPYC).", "r²SCAN relaxation, 6 runs (79 to 81 atoms): 43 to 72 s each on 16 vCPUs (AMD EPYC, Intel Xeon).", "r²SCAN single point, 6 runs (79 to 81 atoms): 6 to 17 s each on 16 vCPUs (AMD EPYC, Intel Xeon).", "HSE06 single point, 6 runs (79 to 81 atoms): 13 to 29 s each on 16 vCPUs (AMD EPYC, Intel Xeon)."]}